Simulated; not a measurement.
{"material": "P4₂/mnm TiO₂(100) on Pm-3m BaZrO₃(100)", "family": "junctions of semiconductors and insulators", "design": {"substrate": "BaZrO3", "film": "TiO2", "fit": 1}, "method": "One abrupt interface between two stoichiometric slabs in vacuum, at 0 K, with the film strained to the substrate. Each crystal was relaxed beforehand in r²SCAN+rVV10 in VASP. The learned potential PET-MAD ranked its faces and endings, and with D3 chose the arrangement, and but for a ferromagnet set the film's thinning and inner displacements and each slab's far face, which DFT holds as they are. r²SCAN+rVV10 in our DFT code (PAW, 480 eV, dipole correction) relaxed up to 6 Å on each side of the interface, and the same atoms of each slab alone, for up to three pairs of endings. The values are those of the pair with the highest work of separation less what its two cuts cost in the potential. Band edges are those of the unstrained bulk crystals in HSE06, plus any spin–orbit shift from r²SCAN in VASP, lined up by the atoms' potentials in each slab's middle, and followed to the interface along any field there.", "check_against_measurements": {"summary": "The valence offsets were compared with published measurements on 103 pairs, whatever face was measured, and the conduction offsets on 40, many of them derived from measured gaps. They were 0.91 and 0.93 eV off (root mean square). Half of the valence offsets were within 0.38 eV, but 19 missed by over 1 eV, and the worst by 3.9 eV. Sorted afterwards, those with a face that is said to be made neutral by a partly filled plane, or with a warning of a field, did no better than predicting no change, and those with a gap of over 6 eV were about 1.2 eV off. The work and the dipole are unchecked. About a fifth of the library was added after this comparison: most of its magnets, ordered alloys and semimetals, every crystal of over 24 atoms, and those with Pr, Nd or a noble gas.", "properties": {"valence offset": {"bar": "missed, with a mean error in a change of 0.92 eV, against a bar of 0.35 and 1.76 for predicting no change", "least_change_taken_as_resolved": "0.95 eV"}, "conduction offset": {"bar": "missed, with a mean error in a change of 0.70 eV, against a bar of 0.35 and 1.42 for predicting no change", "least_change_taken_as_resolved": "0.95 eV"}}}, "warnings": ["Nothing tests whether the two crystals would react, or whether this interface could be grown. Other faces, endings or oxygen contents can give very different values."], "caution": "Some of these results are doubtful; see the notes after them.", "substrate": {"formula": "BaZrO3", "space_group": "Pm-3m", "lattice_lengths_A": [4.195, 4.195, 4.195], "face": "(100)", "cells_in_the_ending": 1, "outer_planes_before_relaxing": "ZrO₂, BaO at 2.1 Å", "hse06_gap_eV": 4.68, "spin_orbit_coupling_included": true, "bare_ionisation_energy_eV": 6.45, "bare_electron_affinity_eV": 1.77}, "film": {"formula": "TiO2", "space_group": "P4_2/mnm", "lattice_lengths_A": [4.587, 4.587, 2.957], "face": "(100)", "cells_in_the_ending": 1, "outer_planes_before_relaxing": "O, Ti at 0.9 Å, O at 1.8 Å, O at 2.3 Å", "hse06_gap_eV": 3.37, "spin_orbit_coupling_included": false, "bare_ionisation_energy_eV": 8.33, "bare_electron_affinity_eV": 4.96}, "fit": "4 cells of TiO₂(100) on 3 of BaZrO₃(100), with [001] along [011], in 52.8 Å² and 171 atoms; the film is strained by +0.3% and −3.0% in the plane and +1.9% along its normal", "values": {"valence_offset_eV": -0.39, "conduction_offset_eV": -1.69, "work_of_separation_J_per_m2": 1.23, "shortest_distance_across_A": 1.78, "interface_dipole_eV": 1.5, "alignment": "staggered (type II), with the lower conduction edge in TiO₂ and the higher valence edge in BaZrO₃"}, "standard_errors": {}, "definitions": {"valence_offset_eV": "The film's valence edge less the substrate's.", "conduction_offset_eV": "The film's conduction edge less the substrate's.", "work_of_separation_J_per_m2": "The energy to part the interface into two relaxed slabs, with the film still strained.", "shortest_distance_across_A": "The shortest distance between an atom of the substrate and one of the film.", "interface_dipole_eV": "How far joining raises the film's levels against the substrate's, from where a common vacuum level puts them."}, "search": ["the learned potential PET-MAD, with D3's dispersion, relaxed 32 placings of 2 pairs of endings, and has a work of separation of 1.34 J/m² for this one", "BaZrO₃ ends, before relaxing and in one cell of its face, in ZrO₂, BaO at 2.1 Å", "TiO₂ ends, before relaxing and in one cell of its face, in O, Ti at 0.9 Å, O at 1.8 Å, O at 2.3 Å"], "other_endings": ["in the same DFT with BaZrO₃ ending in BaO, ZrO₂ at 2.1 Å, which ranks 0.82 J/m² behind: valence offset −2.40 eV, conduction offset −3.70 eV, dipole +1.08 eV and work of separation 0.42 J/m²"], "bonding": "shortest distance across 1.78 Å (Ti–O, the film's atom first); contacts within 1.17 times their covalent radii and 0.7 Å of both atoms' shortest: Ti–O 1.9 per nm² at 1.78 Å, O–Zr 5.7 per nm² at 2.12–2.41 Å", "structure": {"cell_A": [[4.195, 4.195, 0.0], [-8.389, 4.195, 0.0], [0.0, 0.0, 53.76]], "symbols": "Ba O Zr O O Ba O Zr O O Ba O Zr O O Ba O Zr O O Ba O Zr O O Ba O Zr O O Ba O Zr O O Ba O Zr O O Ba O Zr O O Ba O Zr O O Ba O Zr O O Ba O Zr O O Ba O Zr O O Ba O Zr O O Ba O Zr O O O Ti O O Ti O O Ti O O Ti O O Ti O O Ti O O Ti O O Ti O O Ti O O Ti O O Ti O O Ti O O Ti O O Ti O O Ti O O Ti O O Ti O O Ti O O Ti O O Ti O O Ti O O Ti O O Ti O O Ti O O Ti O O Ti O O Ti O O Ti O O Ti O O Ti O O Ti O O Ti O", "substrate_atoms": 75, "positions_from_the_learned_potential_A": [[-4.19, 4.2, 7.5], [-2.11, 6.29, 7.35], [-2.1, 6.29, 9.39], [-4.2, 6.29, 9.42], [-2.1, 4.19, 9.42], [-4.19, 4.19, 11.57], [-2.1, 6.29, 11.54], [-2.1, 6.29, 13.63], [-4.19, 6.29, 13.63], [-2.1, 4.19, 13.63], [-4.19, 4.19, 15.73], [-2.1, 6.29, 15.73], [-2.1, 6.29, 17.83], [-4.19, 6.29, 17.83], [-2.1, 4.19, 17.83], [-4.19, 4.19, 19.93], [-2.1, 6.29, 19.93], [-2.1, 6.29, 22.02], [-4.2, 6.28, 22.0], [-2.07, 4.18, 22.02], [-4.17, 4.19, 24.08], [-2.04, 6.23, 24.05], [-2.09, 6.33, 26.08], [-4.22, 6.29, 25.78], [-2.15, 4.22, 25.98], [-8.38, 4.2, 7.5], [2.09, 2.09, 7.35], [-6.29, 6.29, 9.39], [-0.0, 2.09, 9.42], [-6.29, 4.19, 9.42], [-4.19, 8.39, 11.57], [-6.29, 6.29, 11.54], [2.1, 2.1, 13.63], [0.0, 2.1, 13.63], [-6.29, 4.19, 13.63], [0.0, 0.0, 15.73], [2.1, 2.1, 15.73], [2.1, 2.1, 17.83], [0.0, 2.1, 17.83], [-6.29, 4.19, 17.83], [0.0, 0.0, 19.93], [2.1, 2.1, 19.93], [2.09, 2.13, 22.05], [-0.0, 2.1, 21.98], [-6.31, 4.21, 22.05], [-0.0, 0.02, 24.13], [2.01, 2.35, 24.17], [-6.2, 6.13, 26.23], [-0.0, 2.03, 26.17], [-6.28, 4.18, 25.76], [0.01, 4.2, 7.5], [-2.11, 2.09, 7.35], [-2.1, 2.1, 9.39], [-0.0, 6.29, 9.42], [2.1, 4.19, 9.42], [0.0, 4.19, 11.57], [-2.1, 2.1, 11.54], [-2.1, 2.1, 13.63], [-0.0, 6.29, 13.63], [2.1, 4.19, 13.63], [0.0, 4.19, 15.73], [-2.1, 2.1, 15.73], [-2.1, 2.1, 17.83], [-0.0, 6.29, 17.83], [2.1, 4.19, 17.83], [0.0, 4.19, 19.93], [-2.1, 2.1, 19.93], [-2.09, 2.08, 22.03], [-4.18, 2.11, 21.96], [2.1, 4.2, 21.9], [0.0, 4.22, 24.16], [-2.09, 1.88, 24.15], [-2.08, 2.29, 26.22], [-0.01, 6.27, 26.04], [2.13, 3.94, 27.15], [2.59, 3.56, 46.41], [1.91, 2.13, 45.45], [-4.57, 6.53, 44.68], [1.12, 2.93, 44.02], [1.42, 4.71, 43.18], [-5.45, 5.31, 42.3], [2.42, 3.73, 41.72], [1.97, 2.07, 40.82], [-4.74, 6.69, 39.93], [1.03, 3.02, 39.39], [1.45, 4.69, 38.49], [-5.47, 5.32, 37.59], [2.4, 3.74, 37.05], [1.97, 2.07, 36.15], [-4.74, 6.69, 35.25], [1.03, 3.02, 34.72], [1.45, 4.69, 33.81], [-5.48, 5.33, 32.89], [2.39, 3.74, 32.28], [1.96, 2.09, 31.48], [-4.65, 6.61, 30.55], [1.2, 2.83, 29.84], [1.53, 4.5, 28.75], [-5.37, 5.23, 28.23], [-2.66, 4.6, 46.41], [-3.33, 3.17, 45.45], [-1.43, 3.39, 44.68], [-4.12, 3.98, 44.02], [-3.82, 5.76, 43.18], [-2.3, 2.16, 42.3], [-2.82, 4.78, 41.72], [-3.27, 3.11, 40.82], [-1.59, 3.55, 39.93], [-4.21, 4.07, 39.39], [-3.79, 5.74, 38.49], [-2.32, 2.17, 37.59], [-2.85, 4.79, 37.05], [-3.27, 3.11, 36.15], [-1.59, 3.55, 35.25], [-4.21, 4.07, 34.72], [-3.79, 5.74, 33.81], [-2.3, 2.15, 32.94], [-2.86, 4.79, 32.38], [-3.26, 2.91, 31.43], [-1.49, 3.45, 30.73], [-4.02, 3.93, 29.85], [-3.83, 5.73, 29.21], [-2.22, 2.15, 28.3], [0.49, 1.46, 46.41], [4.01, 4.22, 45.45], [-6.67, 4.43, 44.68], [-0.98, 0.83, 44.02], [-0.67, 2.61, 43.18], [-3.35, 7.4, 42.3], [0.33, 1.63, 41.72], [4.07, 4.16, 40.82], [-6.84, 4.59, 39.93], [-1.07, 0.92, 39.39], [-0.65, 2.59, 38.49], [-3.37, 7.41, 37.59], [0.3, 1.65, 37.05], [4.07, 4.16, 36.15], [-6.84, 4.59, 35.25], [-1.07, 0.92, 34.72], [-0.65, 2.59, 33.81], [-3.37, 7.43, 32.9], [0.3, 1.66, 32.26], [4.03, 4.21, 31.41], [-6.74, 4.49, 30.57], [-0.91, 0.74, 29.88], [-0.69, 2.7, 29.31], [-2.82, 6.93, 28.05], [-4.75, 2.51, 46.41], [-1.23, 5.27, 45.45], [0.67, 5.48, 44.68], [-2.02, 6.08, 44.02], [-5.92, 3.66, 43.18], [-0.2, 4.26, 42.3], [-4.92, 2.68, 41.72], [-1.17, 5.21, 40.82], [0.5, 5.64, 39.93], [-2.12, 6.16, 39.39], [-5.89, 3.64, 38.49], [-0.22, 4.27, 37.59], [-4.94, 2.69, 37.05], [-1.17, 5.21, 36.15], [0.5, 5.64, 35.25], [-2.12, 6.16, 34.72], [-5.89, 3.64, 33.81], [-0.21, 4.26, 32.96], [-4.92, 2.71, 32.36], [-1.25, 5.23, 31.58], [0.58, 5.55, 30.66], [-2.02, 6.06, 30.09], [-5.84, 3.64, 29.28], [-0.26, 4.19, 28.37]], "relaxed_positions_A": [[-4.19, 4.2, 7.5], [-2.11, 6.29, 7.35], [-2.1, 6.29, 9.39], [-4.2, 6.29, 9.42], [-2.1, 4.19, 9.42], [-4.19, 4.19, 11.57], [-2.1, 6.29, 11.54], [-2.1, 6.29, 13.63], [-4.19, 6.29, 13.63], [-2.1, 4.19, 13.63], [-4.19, 4.19, 15.73], [-2.1, 6.29, 15.73], [-2.1, 6.29, 17.83], [-4.19, 6.29, 17.83], [-2.1, 4.19, 17.83], [-4.19, 4.19, 19.93], [-2.1, 6.29, 19.93], [-2.1, 6.29, 22.0], [-4.2, 6.28, 22.03], [-2.08, 4.18, 22.04], [-4.18, 4.19, 24.07], [-2.04, 6.24, 24.05], [-2.1, 6.32, 26.07], [-4.22, 6.29, 25.81], [-2.14, 4.22, 25.99], [-8.38, 4.2, 7.5], [2.09, 2.09, 7.35], [-6.29, 6.29, 9.39], [-0.0, 2.09, 9.42], [-6.29, 4.19, 9.42], [-4.19, 8.39, 11.57], [-6.29, 6.29, 11.54], [2.1, 2.1, 13.63], [0.0, 2.1, 13.63], [-6.29, 4.19, 13.63], [0.0, 0.0, 15.73], [2.1, 2.1, 15.73], [2.1, 2.1, 17.83], [0.0, 2.1, 17.83], [-6.29, 4.19, 17.83], [0.0, 0.0, 19.93], [2.1, 2.1, 19.93], [2.09, 2.12, 22.03], [-0.0, 2.1, 22.0], [-6.31, 4.21, 22.07], [-0.0, 0.01, 24.11], [1.99, 2.36, 24.18], [-6.22, 6.12, 26.21], [-0.01, 2.03, 26.24], [-6.28, 4.18, 25.78], [0.01, 4.2, 7.5], [-2.11, 2.09, 7.35], [-2.1, 2.1, 9.39], [-0.0, 6.29, 9.42], [2.1, 4.19, 9.42], [0.0, 4.19, 11.57], [-2.1, 2.1, 11.54], [-2.1, 2.1, 13.63], [0.0, 6.29, 13.63], [2.1, 4.19, 13.63], [0.0, 4.19, 15.73], [-2.1, 2.1, 15.73], [-2.1, 2.1, 17.83], [0.0, 6.29, 17.83], [2.1, 4.19, 17.83], [0.0, 4.19, 19.93], [-2.1, 2.1, 19.93], [-2.09, 2.08, 22.01], [-4.19, 2.11, 21.99], [2.1, 4.2, 21.93], [-0.01, 4.22, 24.13], [-2.08, 1.89, 24.16], [-2.09, 2.28, 26.21], [-0.0, 6.26, 26.07], [2.14, 3.92, 27.2], [2.61, 3.53, 46.41], [1.94, 2.1, 45.46], [-4.55, 6.5, 44.69], [1.15, 2.9, 44.03], [1.45, 4.68, 43.18], [-5.42, 5.28, 42.3], [2.45, 3.7, 41.72], [2.0, 2.04, 40.83], [-4.71, 6.66, 39.93], [1.05, 2.99, 39.39], [1.47, 4.66, 38.49], [-5.44, 5.29, 37.59], [2.42, 3.71, 37.06], [2.0, 2.04, 36.15], [-4.71, 6.66, 35.26], [1.05, 2.99, 34.72], [1.47, 4.66, 33.82], [-5.48, 5.31, 32.92], [2.4, 3.73, 32.29], [1.97, 2.07, 31.48], [-4.63, 6.59, 30.58], [1.21, 2.82, 29.87], [1.55, 4.5, 28.78], [-5.36, 5.21, 28.26], [-2.63, 4.57, 46.41], [-3.3, 3.14, 45.46], [-1.4, 3.36, 44.69], [-4.1, 3.95, 44.03], [-3.79, 5.73, 43.18], [-2.28, 2.13, 42.3], [-2.8, 4.75, 41.72], [-3.25, 3.08, 40.83], [-1.57, 3.52, 39.93], [-4.19, 4.04, 39.39], [-3.77, 5.71, 38.49], [-2.3, 2.14, 37.59], [-2.82, 4.76, 37.06], [-3.25, 3.08, 36.15], [-1.57, 3.52, 35.26], [-4.19, 4.04, 34.72], [-3.77, 5.71, 33.82], [-2.29, 2.14, 32.96], [-2.84, 4.75, 32.39], [-3.23, 3.0, 31.5], [-1.47, 3.42, 30.73], [-4.02, 3.91, 29.88], [-3.79, 5.72, 29.24], [-2.23, 2.15, 28.32], [0.52, 1.43, 46.41], [4.04, 4.19, 45.46], [-6.64, 4.41, 44.69], [-0.95, 0.8, 44.03], [-0.65, 2.58, 43.18], [-3.33, 7.37, 42.3], [0.35, 1.6, 41.72], [4.1, 4.13, 40.83], [-6.81, 4.56, 39.93], [-1.04, 0.89, 39.39], [-0.62, 2.56, 38.49], [-3.35, 7.38, 37.59], [0.32, 1.62, 37.06], [4.1, 4.13, 36.15], [-6.81, 4.56, 35.26], [-1.04, 0.89, 34.72], [-0.62, 2.56, 33.82], [-3.35, 7.41, 32.93], [0.31, 1.65, 32.28], [4.05, 4.18, 31.41], [-6.73, 4.47, 30.59], [-0.9, 0.73, 29.9], [-0.68, 2.69, 29.27], [-2.81, 6.91, 28.08], [-4.73, 2.48, 46.41], [-1.21, 5.24, 45.46], [0.7, 5.45, 44.69], [-2.0, 6.05, 44.03], [-5.89, 3.63, 43.18], [-0.18, 4.23, 42.3], [-4.89, 2.65, 41.72], [-1.15, 5.18, 40.83], [0.53, 5.61, 39.93], [-2.09, 6.14, 39.39], [-5.87, 3.61, 38.49], [-0.2, 4.24, 37.59], [-4.92, 2.66, 37.06], [-1.15, 5.18, 36.15], [0.53, 5.61, 35.26], [-2.09, 6.14, 34.72], [-5.87, 3.61, 33.82], [-0.2, 4.24, 32.99], [-4.9, 2.7, 32.38], [-1.11, 5.21, 31.5], [0.59, 5.56, 30.7], [-2.02, 6.04, 30.11], [-5.83, 3.65, 29.26], [-0.26, 4.21, 28.42]], "largest_force_eV_per_A": 0.073}, "notes_on_the_results": {"known_limit": "The crystals have begun to react or mix, which the values include, where atoms have lost at least half of their shortest bonds to their own crystal and are bonded to the other: 1 O of BaZrO₃ (from Zr to Ti). Where a line on other endings gives only their values, their warnings weren't printed. Such an ending may have a field, charge in its bands, next to no gap or rearranged atoms, as about half of those in a test of junctions did."}, "run_times": ["structure search with the learned potential PET-MAD and D3 (171 atoms): 460 s on 16 vCPUs (AMD EPYC).", "r²SCAN+rVV10 potentials and edges of a bulk crystal in our DFT code, 2 runs (5 to 6 atoms): 4 to 5 s each on 16 vCPUs (AMD EPYC).", "HSE06 band edges of a bulk crystal in our DFT code, 2 runs (5 to 6 atoms): 5 to 6 s each on 16 vCPUs (AMD EPYC).", "r²SCAN+rVV10 relaxation of a slab in our DFT code, 5 runs (75 to 171 atoms): 20 to 1,135 s each on 16 vCPUs (AMD EPYC, Intel Xeon).", "r²SCAN+rVV10 single point of a slab in our DFT code, 5 runs (75 to 171 atoms): 40 to 315 s each on 16 vCPUs (AMD EPYC, Intel Xeon)."]}